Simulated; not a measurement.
{"formula": "Cm4O3Br4", "space_group": "Pmm2", "property": "magnetic ground state among collinear orders", "method": {"name": "r²SCAN+rVV10", "program": "dft", "known_error": "On compounds of Ce, Yb and the actinides in our tests, it told rightly whether a magnet has a net moment or is an antiferromagnet in 29 of 41, and gave moments to 30 of 43 that have no magnetic order."}, "notes": ["The moments are spins alone, and a site's is that within a sphere whose radius is about 0.4 of its atom's shortest bond.", "A label such as Cm1 counts that element's sites, in the structure's order.", "The values with spin–orbit coupling rest on a further run, with no atom moved and the spins started along c. All the others leave it out.", "Nearly all the compounds of Cm from which the hull is built are copies of like elements' compounds, so a missing competing phase is likelier than usual.", "The fillings of the 5f orbitals in these states weren't compared, so some of the difference between them may not be a coupling of the spins."], "caution": "Some of these results are doubtful; see the notes after them.", "values": {"magnetic_order": "ferrimagnetic", "kind_of_order_is_decided_in_this_method": true, "net_moment_μB_per_formula_unit": 0.0, "site_moments_μB": {"Cm1": 6.31, "Cm2": 6.31, "Cm3": -6.34}, "with_spin_orbit": {"sizes_of_spin_moments_μB": {"Cm": 6.15}}, "without_it_on_the_same_k_points": {"sizes_of_spin_moments_μB": {"Cm": 6.33}}, "list_of_orders": [{"order": "spins opposed in all of the Cm1–Cm3 pairs at 3.69 Å, none of the Cm3–Cm3 pairs at 3.90 Å and none of the Cm2–Cm3 pairs at 6.16 Å", "energy_meV_per_magnetic_atom": -32}, {"order": "spins opposed in half of the Cm1–Cm3 pairs at 3.69 Å, all of the Cm3–Cm3 pairs at 3.90 Å and half of the Cm2–Cm3 pairs at 6.16 Å", "energy_meV_per_magnetic_atom": -32}, {"order": "the ground state's order (spins opposed in all of the Cm1–Cm3 pairs at 3.69 Å, none of the Cm3–Cm3 pairs at 3.90 Å and all of the Cm2–Cm3 pairs at 6.16 Å)", "energy_meV_per_magnetic_atom": -32}, {"order": "parallel spins", "energy_meV_per_magnetic_atom": 0}]}, "structure": {"cell": {"a": 3.888, "b": 7.791, "c": 8.07}, "sites": [["Cm", "1a", 0, 0, 0], ["Cm", "1b", 0, 0.5, 0.0092], ["Cm", "2h", 0.5, 0.2523, 0.6988], ["O", "1c", 0.5, 0, 0.8502], ["O", "2g", 0, 0.2591, 0.8517], ["Br", "1a", 0, 0, 0.508], ["Br", "1b", 0, 0.5, 0.507], ["Br", "2h", 0.5, 0.2468, 0.1967]], "relaxed_in": "r²SCAN+rVV10", "starting_structure": "a guess, made by putting other elements into another crystal's structure, with its cell estimated from like compounds, by learned potentials and a fit to DFT's volumes"}, "ground_state": {"method": "r²SCAN+rVV10", "program": "dft", "energy_above_hull_meV_per_atom": 13}, "notes_on_the_results": {"notes": ["By their coarse meshes of k-points, the list's energies can be several meV off.", "Its opposed Cm moments are equal, as in an antiferromagnet, and it counts as ferrimagnetic only because no symmetry relates their sites. Spins are opposed in all of the Cm1–Cm3 pairs at 3.68 Å and in all of the Cm2–Cm3 pairs at 3.71 Å.", "This is the lowest state found from 17 collinear starts. The list's distances and energies, per Cm, are from rougher runs with fewer k-points, on the structure relaxed from parallel spins. With the two compared states relaxed and with the full k-points, this state lies 33 meV per Cm below parallel spins. The order that is lowest in the list has no final run to set against this one, so the pattern of the opposed spins is in doubt. The list leaves out further states, from −31 up.", "At its size, the gap in r²SCAN+rVV10 is typically 20 to 40% too narrow, by our tests, and can be under half the real one."]}}